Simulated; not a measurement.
{"formula": "La6TiGe2S14", "space_group": "P3", "property": "surface energy and band edges", "of": {"face": "(0 0 0 1)", "terminations": ["1.5 S (out of 4 S), with La3S3 at 1.59 Å beneath it as cut", "2.5 S (out of 4 S), with Ge at 0.84 Å beneath it as cut"]}, "method": {"name": "r²SCAN on a slab, with HSE06 for the band edges that are marked so", "program": "dft"}, "notes": ["The cut shares one plane's atoms unevenly between the two sides, and a face that ends in a whole plane can have very different values.", "The cut breaks 11.3 La–S (2.95 to 3.27 Å) and 2.7 Ge–S (2.18 to 2.23 Å) bonds per nm², for the two new faces together.", "The slab's two sides differ, so its energy and stress are their means, and any pair of numbers is in the order of the terminations.", "The slab is bare and stoichiometric. A learned potential (PET-OMat) chose its cut and starting positions, from which r²SCAN relaxed it, with its middle held.", "The remaining notes are on the crystal's structure and ground state.", "r²SCAN can choose the wrong magnetic order, or give one to a crystal that really has none."], "caution": "Some of these results are doubtful; see the notes after them.", "structure": {"cell": {"a": 10.375, "c": 5.858}, "sites": [["La", "3d", 0.1257, 0.3569, 0], ["La", "3d", 0.3558, 0.2299, 0.5042], ["Ti", "1a", 0, 0, 0.2345], ["Ge", "1b", "1/3", "2/3", 0.5814], ["Ge", "1c", "2/3", "1/3", 0.0895], ["S", "1b", "1/3", "2/3", 0.2095], ["S", "1c", "2/3", "1/3", 0.7173], ["S", "3d", 0.0865, 0.2417, 0.4707], ["S", "3d", 0.1083, 0.5877, 0.7297], ["S", "3d", 0.2417, 0.158, 0.001], ["S", "3d", 0.522, 0.1081, 0.2365]], "relaxed_in": "r²SCAN", "starting_structure": "a guess, made by putting other elements into another crystal's structure, and relaxing or resizing it with learned potentials", "slab": {"atoms": 184, "thickness_A": 23.4, "surface_cell": {"a": 10.37, "b": 17.97, "gamma": 90.0}}}, "values": {"mean_surface_energy_J_per_m2": null, "ionisation_energy_eV": null, "electron_affinity_eV": null}, "ground_state": {"method": "r²SCAN", "program": "dft", "energy_above_hull_meV_per_atom": 0, "magnetic_order": "antiferromagnetic"}, "notes_on_the_results": {"notes": ["Those differ slightly, which adds to the error of any difference between the runs, and can by itself fail a check.", "The slab, or the cell that it's set against, may not have kept the crystal's state of spins and orbitals, since the slab has under a quarter of that cell's gap. So its figures are unreliable, and none is given as a value.", "The remaining notes are on the crystal's structure and ground state.", "Without a U, the gap in r²SCAN of a compound with moments on an open d shell can be several times too narrow."], "on_the_method": {"known_error": "None applies, since it gives no value."}}, "run_times": {"this_property": ["The learned potential PET-OMat, first guess at the structure, which DFT may not use (46 atoms): 14 s on 4 vCPUs (AMD EPYC).", "The learned potential PET-OMat, screening and relaxations of candidate slabs, 5 runs: from 10 s (at most 96 atoms) to 7.9 min (at most 200 atoms, 7 faces) on 16 vCPUs (AMD EPYC), summing to 15 min.", "r²SCAN single point, 3 runs (spin-polarised, cell with vacuum): from 70 s (46 atoms, 4 k-points) to 15 min (92 atoms, 9 k-points) on 16 vCPUs (AMD EPYC), summing to 22 min.", "r²SCAN single point, 2 runs (92 atoms, 36 k-points, spin-polarised, cell with vacuum): 25 to 27 min each on 32 vCPUs (AMD EPYC).", "r²SCAN single point, 11 runs (spin-polarised): from 30 s (46 atoms, 3×3×3 k-mesh) to 7.7 min (138 atoms, 9 k-points, cell with vacuum) on 16 vCPUs (AMD EPYC), summing to 29 min.", "r²SCAN single point, 14 runs (spin-polarised): from 3.0 min (46 atoms, 240 k-points) to 84 min (230 atoms, 18 k-points, cell with vacuum) on 32 vCPUs, summing to 8.6 h.", "r²SCAN relaxation in a fixed cell, 4 runs (spin-polarised, cell with vacuum): from 12 min (46 atoms, 16 k-points, 5 steps) to 84 min (92 atoms, 16 k-points, 8 steps) on 16 vCPUs (AMD EPYC), summing to 2.1 h.", "r²SCAN relaxation in a fixed cell (184 atoms, 6 k-points, spin-polarised, cell with vacuum, 9 steps): 8.1 h on 32 vCPUs (AMD EPYC).", "HSE06 single point with band energies (46 atoms, 9 k-points, bands at 2 k-points, spin-polarised): 2.5 min on 32 vCPUs (AMD EPYC).", "r²SCAN single point with band energies, 3 runs (spin-polarised): from 14 s (46 atoms, 9 k-points, bands at 1 k-point) to 15 min (138 atoms, 9 k-points, bands at 14 k-points, cell with vacuum) on 16 vCPUs (AMD EPYC), summing to 16 min.", "r²SCAN single point with band energies, 2 runs (spin-polarised, cell with vacuum): 68 min (230 atoms, 18 k-points, bands at 10 k-points) and 86 min (184 atoms, 24 k-points, bands at 14 k-points) on 32 vCPUs (Intel Xeon).", "HSE06 single point, 3 runs (4 k-points, spin-polarised, cell with vacuum): from 7.9 min (46 atoms) to 32 min (92 atoms) on 16 vCPUs (AMD EPYC), summing to 57 min.", "r²SCAN relaxation in a fixed cell, 3 runs (92 atoms, 6 k-points, spin-polarised, cell with vacuum): from 2.1 min (5 steps) to 10 min (8 steps) on 16 vCPUs (AMD EPYC), summing to 22 min.", "r²SCAN relaxation in a fixed cell, 6 runs (spin-polarised, cell with vacuum): from 5.8 min (138 atoms, 6 k-points, 5 steps) to 2.0 h (230 atoms, 8 k-points, 16 steps) on 32 vCPUs, summing to 4.0 h.", "Together these used 851 vCPU-hours.", "These runs were for 6 cuts of its faces together."]}}